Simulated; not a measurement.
{"material": "Pnnm FeAs₂(101) on P4/nmm BaHfN₂(001)", "family": "junctions of semiconductors and insulators", "design": {"substrate": "BaHfN2", "film": "FeAs2", "fit": 1}, "method": "One abrupt interface between two stoichiometric slabs in vacuum, at 0 K, with the film strained to the substrate. Indices are on the axes of each space group's standard setting. Each crystal was relaxed beforehand in r²SCAN+rVV10 in VASP. The learned potential PET-MAD ranked its faces and endings, and with D3 chose the arrangement, and but for magnetic metals and some other magnets set the film's thinning and inner displacements and each slab's far face, which DFT holds as they are. r²SCAN+rVV10 in our DFT code (PAW, 480 eV, dipole correction) relaxed up to 6 Å on each side of the interface, and the same atoms of each slab alone, for up to three pairs of endings. The values are those of the pair with the highest work of separation less the cost of its two cuts, which is the potential's less what the bare slabs gain in DFT. Band edges are those of the unstrained bulk crystals in HSE06, plus any spin–orbit shift from r²SCAN in VASP, lined up by the atoms' potentials in each slab's middle, and followed to the interface along any field there.", "check_against_measurements": {"summary": "The valence offsets were compared with published measurements on 103 pairs, whatever face was measured, and the conduction offsets on 40, many of them derived from measured gaps. They were 0.91 and 0.93 eV off (root mean square). Half of the valence offsets were within 0.38 eV, but 19 missed by over 1 eV, and the worst by 3.9 eV. Sorted afterwards, those with a face that is said to be made neutral by a partly filled plane, or with a warning of a field, did no better than predicting no change, and those with a gap of over 6 eV were about 1.2 eV off. The work and the dipole are unchecked. About a fifth of the library was added after this comparison: most of its magnets, ordered alloys and semimetals, every crystal of over 24 atoms, and those with Pr, Nd or a noble gas.", "properties": {"valence offset": {"bar": "missed, with a mean error in a change of 0.92 eV, against a bar of 0.35 and 1.76 for predicting no change", "least_change_taken_as_resolved": "0.95 eV"}, "conduction offset": {"bar": "missed, with a mean error in a change of 0.70 eV, against a bar of 0.35 and 1.42 for predicting no change", "least_change_taken_as_resolved": "0.95 eV"}}}, "warnings": ["FeAs₂ is taken to have no magnetic order, and so has no spin here, whether or not r²SCAN would give it a moment.", "Nothing tests how far the two crystals would react in time, or whether this interface could be grown. Other faces, endings or oxygen contents can give very different values."], "caution": "Some of these results are doubtful; see the notes after them.", "substrate": {"formula": "BaHfN2", "space_group": "P4/nmm", "lattice_lengths_A": [4.123, 4.123, 8.356], "face": "(001)", "cells_in_the_ending": 1, "outer_planes_before_relaxing": "BaN, Hf at 2.2 Å, N₂ at 2.9 Å", "on_the_relaxed_bare_face": "each element's outermost atom lies at a depth of 0.0 Å for Ba, 0.3 Å for N and 2.2 Å for Hf", "hse06_gap_eV": 2.14, "r2scan_rvv10_gap_without_spin_orbit_coupling_eV": 1.6, "spin_orbit_coupling_included": true, "bare_ionisation_energy_eV": 2.52, "bare_electron_affinity_eV": 0.38}, "film": {"formula": "FeAs2", "space_group": "Pnnm", "lattice_lengths_A": [5.241, 5.952, 2.864], "face": "(101)", "cells_in_the_ending": 1, "outer_planes_before_relaxing": "As₂, Fe₂ at 0.4 Å, As₂ at 0.9 Å, As₂ at 2.5 Å", "on_the_relaxed_bare_face": "each element's outermost atom lies at a depth of 0.0 Å for As and 0.5 Å for Fe", "note": "The lattice lengths are the unstrained crystal's, and the bare levels the strained film's.", "hse06_gap_eV": 1.32, "r2scan_rvv10_gap_without_spin_orbit_coupling_eV": 0.52, "spin_orbit_coupling_included": true, "bare_ionisation_energy_eV": 5.37, "bare_electron_affinity_eV": 4.04}, "fit": "1 cell of FeAs₂(101) on 2 of BaHfN₂(001), with [10-1] along [110], in 34.0 Å² and 102 atoms; the film is strained by −2.0% and −2.4% in the plane and +0.7% along its normal", "values": {"valence_offset_eV": 1.7, "conduction_offset_eV": 0.88, "work_of_separation_J_per_m2": 1.11, "shortest_distance_across_A": 2.09, "interface_dipole_eV": 4.55, "alignment": "staggered (type II), with the lower conduction edge in BaHfN₂ and the higher valence edge in FeAs₂"}, "standard_errors": {"valence_offset_eV": 0.2, "conduction_offset_eV": 0.2, "interface_dipole_eV": 0.2}, "definitions": {"valence_offset_eV": "The film's valence edge less the substrate's.", "conduction_offset_eV": "The film's conduction edge less the substrate's.", "work_of_separation_J_per_m2": "The energy to part the interface into two relaxed slabs, with the film still strained.", "shortest_distance_across_A": "The shortest distance between an atom of the substrate and one of the film.", "interface_dipole_eV": "How far joining raises the film's levels against the substrate's, from where a common vacuum level puts them.", "standard_errors": "Rough allowances for tied endings, a field in a slab, charge in r²SCAN's bands or a semimetal's gap on the k-mesh. They aren't statistical, and leave out the method's own error."}, "search": ["the learned potential PET-MAD, with D3's dispersion, relaxed 32 placings, and has a work of separation of 1.07 J/m² for this one", "BaHfN₂ ends, before relaxing and in one cell of its face, in BaN, Hf at 2.2 Å, N₂ at 2.9 Å", "FeAs₂ ends, before relaxing and in one cell of its face, in As₂, Fe₂ at 0.4 Å, As₂ at 0.9 Å, As₂ at 2.5 Å"], "other_endings": [], "bonding": "shortest distance across 2.09 Å (As–N, the film's atom first); contacts within 1.17 times their covalent radii and 0.7 Å of both atoms' shortest: As–N 5.9 per nm² at 2.09 Å, Fe–Ba 5.9 per nm² at 2.74 Å, As–Ba 5.9 per nm² at 3.36 Å", "structure": {"cell_A": [[4.123, 4.123, 0.0], [-4.123, 4.123, 0.0], [0.0, 0.0, 60.48]], "symbols": "Ba N Hf N N Hf N Ba Ba N Hf N N Hf N Ba Ba N Hf N N Hf N Ba Ba N Hf N N Hf N Ba Ba N Hf N N Hf N Ba Ba N Hf N N Hf N Ba As As Fe Fe As As As As Fe Fe As As As As Fe Fe As As As As Fe Fe As As As As Fe Fe As As As As Fe Fe As As As As Fe Fe As As As As Fe Fe As As As As Fe Fe As As", "substrate_atoms": 48, "positions_from_the_learned_potential_A": [[0.0, 2.06, 6.96], [-2.07, 4.12, 7.3], [-2.06, 4.12, 9.27], [0.0, 8.24, 9.99], [-2.06, 6.18, 9.99], [0.0, 2.06, 10.7], [0.0, 2.06, 12.68], [-2.06, 4.12, 12.9], [0.0, 2.06, 15.43], [-2.06, 4.12, 15.65], [-2.06, 4.12, 17.63], [0.0, 0.0, 18.34], [-2.06, 6.18, 18.34], [0.0, 2.06, 19.06], [0.0, 2.06, 21.04], [-2.06, 4.12, 21.25], [0.0, 2.06, 23.78], [-2.06, 4.12, 24.0], [-2.07, 4.13, 25.99], [-0.0, 0.0, 26.68], [2.06, 2.07, 26.68], [-0.01, 2.08, 27.42], [-0.02, 2.08, 29.36], [-2.1, 4.16, 29.81], [0.0, 6.18, 6.96], [2.05, 4.12, 7.3], [2.06, 4.12, 9.27], [0.0, 4.12, 9.99], [2.06, 6.18, 9.99], [0.0, 6.18, 10.7], [-0.0, 6.18, 12.68], [2.06, 4.12, 12.9], [-0.0, 6.18, 15.43], [2.06, 4.12, 15.65], [2.06, 4.12, 17.63], [0.0, 4.12, 18.34], [2.06, 6.18, 18.34], [-0.0, 6.18, 19.06], [-0.0, 6.18, 21.04], [2.06, 4.12, 21.25], [-0.0, 6.18, 23.78], [2.06, 4.12, 24.0], [2.06, 4.12, 25.99], [-0.0, 4.13, 26.66], [-2.06, 2.06, 26.66], [0.01, 6.18, 27.42], [0.0, 6.19, 29.36], [2.1, 4.08, 29.82], [-2.06, 5.33, 53.52], [3.25, 4.14, 53.52], [1.24, 3.25, 53.06], [-2.96, 3.32, 53.06], [0.31, 5.35, 52.9], [-0.85, 2.39, 52.91], [-3.0, 4.34, 51.04], [2.26, 3.2, 51.05], [0.18, 2.28, 50.59], [0.2, 6.38, 50.59], [-0.71, 4.34, 50.18], [2.26, 5.5, 50.18], [0.16, 7.5, 48.55], [1.31, 2.25, 48.55], [-0.76, 1.32, 48.09], [-0.76, 5.44, 48.09], [-1.69, 3.38, 47.63], [1.29, 4.51, 47.63], [-0.78, 6.56, 46.02], [0.36, 1.31, 46.02], [2.41, 4.49, 45.56], [-1.71, 4.49, 45.56], [1.49, 6.55, 45.1], [0.34, 3.57, 45.1], [-1.73, 5.61, 43.49], [3.53, 4.48, 43.49], [1.47, 3.54, 43.03], [-2.66, 3.54, 43.03], [0.54, 5.6, 42.57], [-0.6, 2.62, 42.57], [-2.68, 4.66, 40.95], [2.59, 3.53, 40.96], [0.52, 2.6, 40.5], [0.52, 6.72, 40.5], [-0.41, 4.66, 40.04], [-1.55, 1.67, 40.04], [-3.63, 3.71, 38.42], [1.64, 2.59, 38.43], [-0.43, 1.65, 37.97], [-0.43, 5.77, 37.97], [-1.36, 3.71, 37.51], [1.62, 4.85, 37.51], [-0.48, 6.87, 35.88], [0.67, 1.61, 35.89], [2.75, 4.82, 35.46], [-1.39, 4.83, 35.46], [-2.31, 2.75, 35.02], [0.66, 3.9, 35.02], [-1.53, 5.86, 33.15], [-0.34, 0.55, 33.16], [1.67, 3.85, 32.99], [-2.36, 3.75, 32.99], [0.83, 5.89, 32.52], [-0.31, 2.91, 32.52]], "relaxed_positions_A": [[0.0, 2.06, 6.96], [-2.07, 4.12, 7.3], [-2.06, 4.12, 9.27], [0.0, 8.24, 9.99], [-2.06, 6.18, 9.99], [0.0, 2.06, 10.7], [0.0, 2.06, 12.68], [-2.06, 4.12, 12.9], [0.0, 2.06, 15.43], [-2.06, 4.12, 15.65], [-2.06, 4.12, 17.63], [0.0, 0.0, 18.34], [-2.06, 6.18, 18.34], [0.0, 2.06, 19.06], [0.0, 2.06, 21.04], [-2.06, 4.12, 21.25], [0.0, 2.06, 23.78], [-2.06, 4.12, 24.0], [-2.07, 4.15, 25.98], [0.01, 0.01, 26.77], [2.07, 2.07, 26.77], [-0.04, 2.11, 27.43], [-0.16, 2.22, 29.41], [-2.19, 4.25, 29.52], [0.0, 6.18, 6.96], [2.05, 4.12, 7.3], [2.06, 4.12, 9.27], [0.0, 4.12, 9.99], [2.06, 6.18, 9.99], [0.0, 6.18, 10.7], [0.0, 6.18, 12.68], [2.06, 4.12, 12.9], [0.0, 6.18, 15.43], [2.06, 4.12, 15.65], [2.06, 4.12, 17.63], [0.0, 4.12, 18.34], [2.06, 6.18, 18.34], [0.0, 6.18, 19.06], [0.0, 6.18, 21.04], [2.06, 4.12, 21.25], [0.0, 6.18, 23.78], [2.06, 4.12, 24.0], [2.08, 4.11, 25.98], [0.01, 4.13, 26.63], [-2.06, 2.07, 26.63], [0.05, 6.14, 27.43], [0.16, 6.02, 29.41], [2.19, 4.0, 29.52], [-2.15, 5.23, 52.72], [3.17, 4.04, 52.72], [1.16, 3.15, 52.26], [-3.04, 3.22, 52.26], [0.23, 5.25, 52.1], [-0.94, 2.29, 52.11], [-3.08, 4.24, 50.24], [2.18, 3.1, 50.25], [0.1, 2.18, 49.79], [0.11, 6.28, 49.79], [-0.79, 4.24, 49.38], [2.18, 5.39, 49.38], [0.08, 7.4, 47.74], [1.22, 2.15, 47.75], [-0.85, 1.22, 47.29], [-0.85, 5.34, 47.29], [-1.77, 3.28, 46.83], [1.21, 4.41, 46.83], [-0.87, 6.46, 45.21], [0.27, 1.21, 45.22], [2.33, 4.39, 44.76], [-1.8, 4.39, 44.76], [1.4, 6.45, 44.3], [0.26, 3.47, 44.3], [-1.81, 5.51, 42.68], [3.45, 4.38, 42.69], [1.38, 3.44, 42.23], [-2.74, 3.44, 42.23], [0.45, 5.5, 41.77], [-0.69, 2.52, 41.77], [-2.76, 4.56, 40.15], [2.5, 3.43, 40.16], [0.43, 2.5, 39.7], [0.43, 6.62, 39.7], [-0.49, 4.56, 39.24], [-1.63, 1.57, 39.24], [-3.71, 3.61, 37.62], [1.55, 2.49, 37.63], [-0.51, 1.55, 37.17], [-0.52, 5.67, 37.17], [-1.44, 3.61, 36.71], [1.54, 4.75, 36.71], [-0.54, 6.79, 35.1], [0.6, 1.53, 35.1], [2.67, 4.73, 34.63], [-1.45, 4.74, 34.63], [-2.39, 2.64, 34.19], [0.58, 3.8, 34.19], [-1.65, 5.75, 32.48], [-0.43, 0.41, 32.48], [1.55, 3.72, 32.17], [-2.47, 3.62, 32.17], [0.59, 5.84, 31.44], [-0.35, 2.66, 31.44]], "largest_force_eV_per_A": 0.073}, "notes_on_the_results": {"warnings": ["The slab of BaHfN₂ carries a field, by which its levels are put 0.59 eV lower at the interface than in its middle. The values are less sure for that.", "The slab of FeAs₂ carries a field, by which its levels are put 0.13 eV lower at the interface than in its middle. The values are less sure for that.", "Alone, the slab of FeAs₂ has states deep in its gap, as a face that isn't fully reconstructed does. Its bare levels, the dipole and the work may therefore be far from a real surface's, and so may the line-up where the crystals hardly bond.", "In r²SCAN's narrower gaps the two crystals' bands overlap, so charge that passes between them may make the offsets too small."]}, "run_times": ["structure search with the learned potential PET-MAD and D3 (102 atoms): 171 s on 16 vCPUs (AMD EPYC).", "r²SCAN+rVV10 potentials and edges of a bulk crystal in our DFT code, 2 runs (6 to 8 atoms): 6 to 11 s each on 16 vCPUs (AMD EPYC).", "HSE06 band edges of a bulk crystal in our DFT code, 2 runs (6 to 8 atoms): 8 s each on 16 vCPUs (AMD EPYC, Intel Xeon).", "r²SCAN+rVV10 relaxation of a slab in our DFT code (102 atoms): 4,591 s on 16 vCPUs (Intel Xeon).", "r²SCAN+rVV10 relaxation of a slab in our DFT code, 2 runs (102 atoms): 4,178 to 5,268 s each on 16 vCPUs (Intel Xeon).", "r²SCAN+rVV10 single point of a slab in our DFT code (102 atoms): 1,955 s on 16 vCPUs (Intel Xeon).", "r²SCAN+rVV10 relaxation of a slab in our DFT code, 2 runs (48 to 54 atoms): 244 to 312 s each on 16 vCPUs (AMD EPYC, Intel Xeon).", "r²SCAN+rVV10 single point of a slab in our DFT code, 2 runs (48 to 54 atoms): 31 to 46 s each on 16 vCPUs (AMD EPYC)."]}